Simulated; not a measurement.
{"reaction": "ScBr3 + SiF4 → ScBr2F + SiBrF3", "what": "Exchange of ligands in the gas: Br on Sc changes places with F on the Si of SiF4.", "about": "One reaction of two uncharged molecules in the gas. The first is a precursor for atomic layer or chemical vapour deposition, a fragment of one or the product of its earlier exchanges, and the other a co-reactant, etchant, by-product or radical that it may meet. Such reactions run where doses overlap, and are only analogues of those on a surface. The reaction was listed by rule, so the same pair may react faster in another way, and its molecules may never have been made. Each is taken as a monomer, though some, such as BH3 and many of Al's, dimerise. Formulas show which atoms are joined, and no multiple bonds.", "method": {"program": "PySCF 2.15.1, in Gaussian basis sets with density fitting. Elements beyond Kr have scalar-relativistic core potentials, and lighter ones no relativity.", "search": "The learned potential OrbMol-v2 searched each molecule's shapes, conformers and spins. It sought the path from random guesses with the bonds half made, and by drawing the free molecules together, and followed each saddle down on both sides. Isomers of one complex are taken to interconvert freely.", "structures": "The lowest few forms of each molecule and the lowest path's saddles were relaxed in ωB97X-D3(BJ), in def2-TZVP with def2-SVP on C and H. So were that path's intermediates, and the reactants' complex and the deepest one where the potential binds them by over 34 kJ/mol, in one whole spin. That functional also gave the harmonic vibrations (by finite differences), the dipoles, the Mayer bond orders and the Hirshfeld charges, whose free atoms are spherical, spin-restricted Hartree–Fock ones.", "energies": "Single points on those structures in def2-TZVPD, with no counterpoise correction. ωB97M-V is the main method, and each molecule has the spin that is lowest in it. Open shells are unrestricted, and so is a singlet saddle, pair's complex or molecule with a partly filled d shell, where ωB97X-D3(BJ) finds that lower. Those states were tested for stability only in that functional, from which the others start. The d⁰ molecules of Cr, Ru and Os were tested too, unless a doubt says otherwise, but are taken as open shells only where all four functionals prefer that by 8 kJ/mol or more, since exact exchange favours it. Other singlet molecules are restricted and untested. r²SCAN has no exact exchange, and usually puts barriers too low. Spin–orbit coupling is left out, but for the levels of free O, OH and halogen atoms, which are from separate first-order PBE0 runs in our DFT code.", "CCSD(T)": "On restricted Hartree–Fock orbitals with a frozen core, in def2-TZVPP, plus MP2's change on going to def2-QZVPP. It isn't extrapolated to a complete basis. Transition metals' outer s and p shells, and the d shells of Ga to Br and In to I, are correlated in these valence bases with no counterpoise correction, which overbinds their saddles and complexes (by up to 26 kJ/mol, or 39%, in a few tests in MP2).", "thermal_terms": "Ideal gases at 1 bar, of rigid rotors with unscaled harmonic vibrations, each in one conformer. The entropy of modes under about 100 cm⁻¹ is damped by Grimme's formula. All the methods share these terms.", "rates": "Transition-state theory from the free reactants over each saddle, with Eckart's tunnelling. That is in series with their meeting, as hard spheres 5 Å across, and with the products' parting, by detailed balance with such a meeting (or for a single product, with its falling apart at kT/h). They're forward rates, in the limit of high pressure, with any complex in a steady state. An error of 10 kJ/mol changes one eightfold at 300 °C. The shared entropies' error can be tenfold too, and isn't in the spread."}, "known_errors": ["Against measurements on small molecules, ωB97M-V missed three of our five marks. Its reaction enthalpies are off by 7 kJ/mol on average (8%) in 27 cases with no transition metal, which passed, and by 20 (24%) in 14 with one, which missed. Its 16 rates of abstraction are off threefold on average, which passed. Its 12 other rates are off twentyfold, and their changes between like cases by 106%, which missed. The worst are its only two of transition metals: Ti(NMe2)4 with NH3 is ten million times too slow, for no known reason, and Fe(CO)4 with H2, which changes spin, 20,000 times too fast. Its 20 activation energies are off by 7 kJ/mol (42%), which missed. In that order CCSD(T), which lacks that Ti case, is off by 6%, 16%, elevenfold, eightfold and 21%. Four more cases have no calculated rate. Nearly all the rates are of silanes and germanes, and none is of Mo, W, Ru, Rh or Ir, nor of an exchange between centres, a silylation, an addition to an oxo or a transfer of O.", "In 47 random cases with a rate, most of them small, a separate search from other random starts gave one over ten times higher in 1 (2%), by 300,000 times, and over ten times lower in 2.", "DFT refines only the potential's lowest saddle for a stage, unless that fails. "], "molecules": {"ScBr3": {"spin": "singlet", "reacting_bonds": ["Sc–Br 2.41 Å, order 1.12"], "charges_e": ["Sc +0.59"], "dipole_D": 0.01, "symmetry_number": 6}, "SiF4": {"spin": "singlet", "reacting_bonds": ["Si–F 1.57 Å, order 1.20"], "charges_e": ["Si +0.69"], "dipole_D": 0.0, "symmetry_number": 12}, "ScBr2F": {"spin": "singlet", "reacting_bonds": ["Sc–F 1.82 Å, order 0.98"], "charges_e": ["Sc +0.73"], "dipole_D": 0.45, "symmetry_number": 2}, "SiBrF3": {"spin": "singlet", "reacting_bonds": ["Si–Br 2.16 Å, order 1.27"], "charges_e": ["Si +0.56"], "dipole_D": 0.78, "symmetry_number": 3}}, "reaction_enthalpy_at_298_K_kJ_mol": {"ωB97M-V": 41.2, "PW6B95-D3(BJ)": 47.1, "PBE0-D3(BJ)": 43.3, "r²SCAN-D4": 45.1, "CCSD(T)": 57.6, "range": "16.4 kJ/mol, 35% of their mean size", "signs": "agree"}, "of_which_zero_point_kJ_mol": -2.0, "reaction_entropy_at_298_K_J_mol_K": 26.2, "ωB97M-V_reaction_free_energy_at_1_bar_kJ_mol": {"100 °C": 31.1, "200 °C": 28.0, "300 °C": 24.7, "400 °C": 21.4}, "paths": [{"whole_spin": "singlet", "tries": 192, "path": "The lowest found. A lower one may exist.", "stages": [{"saddle_between": "the reactants' complex and an intermediate with both the old and the new bonds, by descents in DFT", "imaginary_mode_cm-1": "82i", "enthalpy_over_the_free_reactants_at_298_K_kJ_mol": {"ωB97M-V": 6.1, "PW6B95-D3(BJ)": 6.4, "PBE0-D3(BJ)": 7.7, "r²SCAN-D4": 4.9, "CCSD(T)": 14.7, "range": "9.8 kJ/mol, of values near zero", "signs": "agree"}, "of_which_zero_point_kJ_mol": 1.7, "entropy_at_298_K_J_mol_K": -160.0, "parting": ["Sc–Br 2.55 Å, order 0.66", "Si–F 1.76 Å, order 0.70"], "forming": ["Sc–F 2.04 Å, order 0.34", "Si–Br 2.51 Å, order 0.64"], "charge_on_the_first_reactants_atoms_e": 0.11, "structure_Å": "Sc 0.00 0.00 0.00; Br -2.42 -0.72 -0.37; Br 1.35 -1.63 1.14; Br 0.29 2.32 0.56; F -1.98 0.90 -3.13; Si -1.73 -0.61 -2.78; F -3.13 -1.34 -2.99; F -0.94 -1.39 -3.92; F -0.17 -0.35 -2.01"}], "lowest_complexes_found": [{"what": "the reactants' complex", "enthalpy_over_the_free_reactants_at_298_K_kJ_mol": {"ωB97M-V": -51.7, "PW6B95-D3(BJ)": -48.6, "PBE0-D3(BJ)": -47.8, "r²SCAN-D4": -52.6, "range": "4.8 kJ/mol, 10% of their mean size", "signs": "agree"}, "entropy_at_298_K_J_mol_K": -137.8, "parting": ["Sc–Br 2.43 Å, order 1.04", "Si–F 1.62 Å, order 0.94"], "forming": ["Sc–F 2.21 Å, order 0.18", "Si–Br 3.61 Å, order 0.04"], "charge_on_the_first_reactants_atoms_e": -0.19}]}], "rates": {"°C": [100, 200, 300, 400], "log10_rate_constant_cm3_per_molecule_and_s": {"ωB97M-V": [-15.7, -15.4, -15.2, -15.0], "PW6B95-D3(BJ)": [-15.8, -15.4, -15.2, -15.0], "PBE0-D3(BJ)": [-15.9, -15.6, -15.3, -15.1], "r²SCAN-D4": [-15.6, -15.3, -15.1, -14.9], "CCSD(T)": [-17.0, -16.4, -16.0, -15.7], "range": [1.4, 1.1, 0.9, 0.8]}, "ωB97M-V_log10_chance_per_collision": [-6.1, -5.9, -5.7, -5.5], "ωB97M-V_limited_at_300_°C_by": "a saddle", "ωB97M-V_tunnelling_factor_at_the_highest_saddle": [1.0, 1.0, 1.0, 1.0]}, "doubts": ["Some of these results are doubtful; see the notes after them."], "notes_on_the_results": {"doubts": ["In DFT the singlet path stops at an intermediate, and the rest of the way wasn't followed, so a higher saddle may have been missed."]}, "run_times": ["search over shapes, conformers and spins, with the learned potential OrbMol-v2, 4 runs (4 to 5 atoms): 12 to 18 s each on 4 vCPUs (AMD EPYC, Intel Xeon).", "ωB97X-D3(BJ) relaxations and vibrations, and single points in four functionals, in PySCF, 4 runs (4 to 5 atoms): 58 to 132 s each on 8 vCPUs (AMD EPYC).", "search for a reaction's path, with the learned potential OrbMol-v2, 2 runs (9 atoms): 197 to 282 s each on 16 vCPUs (AMD EPYC).", "ωB97X-D3(BJ) saddle search and vibrations, and single points in four functionals, in PySCF (9 atoms): 2,867 s on 16 vCPUs (AMD EPYC).", "ωB97X-D3(BJ) relaxation of a complex, its vibrations, and single points in four functionals, in PySCF (9 atoms): 1,321 s on 16 vCPUs (AMD EPYC).", "CCSD(T) in a triple-zeta basis, and MP2 in that and a quadruple-zeta one, in PySCF (9 atoms): 4,739 s on 32 vCPUs (AMD EPYC).", "CCSD(T) in a triple-zeta basis, and MP2 in that and a quadruple-zeta one, in PySCF, 4 runs (4 to 5 atoms): 86 to 346 s each on 8 vCPUs (AMD EPYC, Intel Xeon)."]}